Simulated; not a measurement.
{"reaction": "Al(CH3CH(CH3)O)(CH3)2 + NH2 → Al(CH3CH(CH3)O)(CH2)(CH3) + NH3", "what": "Abstraction in the gas: NH2 takes H from C.", "abbreviations": {"CH3CH(CH3)O": "isopropoxide"}, "about": "One reaction of two uncharged molecules in the gas. The first is a precursor for atomic layer or chemical vapour deposition, a fragment of one or the product of its earlier exchanges, and the other a co-reactant, etchant, by-product or radical that it may meet. Such reactions run where doses overlap, and are only analogues of those on a surface. The reaction was listed by rule, so the same pair may react faster in another way, and its molecules may never have been made. Each is taken as a monomer, though some, such as BH3 and many of Al's, dimerise. Formulas show which atoms are joined, and no multiple bonds.", "method": {"program": "PySCF 2.15.1, in Gaussian basis sets with density fitting. Elements beyond Kr have scalar-relativistic core potentials, and lighter ones no relativity.", "search": "The learned potential OrbMol-v2 searched each molecule's shapes, conformers and spins. It sought the path from random guesses with the bonds half made, and by drawing the free molecules together, and followed each saddle down on both sides. Isomers of one complex are taken to interconvert freely.", "structures": "The lowest few forms of each molecule and the lowest path's saddles were relaxed in ωB97X-D3(BJ), in def2-TZVP with def2-SVP on C and H. So were that path's intermediates, and the reactants' complex and the deepest one where the potential binds them by over 34 kJ/mol, in one whole spin. That functional also gave the harmonic vibrations (by finite differences), the dipoles, the Mayer bond orders and the Hirshfeld charges, whose free atoms are spherical, spin-restricted Hartree–Fock ones.", "energies": "Single points on those structures in def2-TZVPD, with no counterpoise correction. ωB97M-V is the main method, and each molecule has the spin that is lowest in it. Open shells are unrestricted, and so is a singlet saddle, pair's complex or molecule with a partly filled d shell, where ωB97X-D3(BJ) finds that lower. Those states were tested for stability only in that functional, from which the others start. The d⁰ molecules of Cr, Ru and Os were tested too, unless a doubt says otherwise, but are taken as open shells only where all four functionals prefer that by 8 kJ/mol or more, since exact exchange favours it. Other singlet molecules are restricted and untested. r²SCAN has no exact exchange, and usually puts barriers too low. Spin–orbit coupling is left out, but for the levels of free O, OH and halogen atoms, which are from separate first-order PBE0 runs in our DFT code.", "CCSD(T)": "On restricted Hartree–Fock orbitals with a frozen core, in def2-TZVPP, plus MP2's change on going to def2-QZVPP. It isn't extrapolated to a complete basis. Transition metals' outer s and p shells, and the d shells of Ga to Br and In to I, are correlated in these valence bases with no counterpoise correction, which overbinds their saddles and complexes (by up to 26 kJ/mol, or 39%, in a few tests in MP2).", "thermal_terms": "Ideal gases at 1 bar, of rigid rotors with unscaled harmonic vibrations, each in one conformer. The entropy of modes under about 100 cm⁻¹ is damped by Grimme's formula. All the methods share these terms.", "rates": "Transition-state theory from the free reactants over each saddle, with Eckart's tunnelling. That is in series with their meeting, as hard spheres 5 Å across, and with the products' parting, by detailed balance with such a meeting (or for a single product, with its falling apart at kT/h). They're forward rates, in the limit of high pressure, with any complex in a steady state. An error of 10 kJ/mol changes one eightfold at 300 °C. The shared entropies' error can be tenfold too, and isn't in the spread."}, "known_errors": ["Against measurements on small molecules, ωB97M-V missed three of our five marks. Its reaction enthalpies are off by 7 kJ/mol on average (8%) in 27 cases with no transition metal, which passed, and by 20 (24%) in 14 with one, which missed. Its 16 rates of abstraction are off threefold on average, which passed. Its 12 other rates are off twentyfold, and their changes between like cases by 106%, which missed. The worst are its only two of transition metals: Ti(NMe2)4 with NH3 is ten million times too slow, for no known reason, and Fe(CO)4 with H2, which changes spin, 20,000 times too fast. Its 20 activation energies are off by 7 kJ/mol (42%), which missed. In that order CCSD(T), which lacks that Ti case, is off by 6%, 16%, elevenfold, eightfold and 21%. Four more cases have no calculated rate. Nearly all the rates are of silanes and germanes, and none is of Mo, W, Ru, Rh or Ir, nor of an exchange between centres, a silylation, an addition to an oxo or a transfer of O.", "In 47 random cases with a rate, most of them small, a separate search from other random starts gave one over ten times higher in 1 (2%), by 300,000 times, and over ten times lower in 2.", "DFT refines only the potential's lowest saddle for a stage, unless that fails. "], "molecules": {"Al(CH3CH(CH3)O)(CH3)2": {"spin": "singlet", "reacting_bonds": ["C–H 1.10 Å, order 0.93"], "charges_e": ["Al +0.61", "C -0.31"], "dipole_D": 0.99, "symmetry_number": 1}, "NH2": {"spin": "doublet", "dipole_D": 1.95, "symmetry_number": 2}, "Al(CH3CH(CH3)O)(CH2)(CH3)": {"spin": "doublet", "charges_e": ["Al +0.58"], "dipole_D": 1.12, "symmetry_number": 1}, "NH3": {"spin": "singlet", "reacting_bonds": ["N–H 1.01 Å, order 1.00"], "charges_e": ["N -0.33"], "dipole_D": 1.7, "symmetry_number": 3}}, "reaction_enthalpy_at_298_K_kJ_mol": {"ωB97M-V": -32.7, "PW6B95-D3(BJ)": -31.6, "PBE0-D3(BJ)": -32.1, "r²SCAN-D4": -32.8, "CCSD(T)": -34.8, "range": "3.2 kJ/mol, 10% of their mean size", "signs": "agree"}, "of_which_zero_point_kJ_mol": 6.9, "reaction_entropy_at_298_K_J_mol_K": -5.3, "ωB97M-V_reaction_free_energy_at_1_bar_kJ_mol": {"100 °C": -30.9, "200 °C": -30.8, "300 °C": -30.8, "400 °C": -30.8}, "paths": [{"whole_spin": "doublet", "tries": 224, "path": "The lowest found. A lower one may exist.", "stages": [{"saddle_between": "the reactants' complex and the products' complex, by descents on the potential, whose saddle is like this one", "imaginary_mode_cm-1": "1472i", "enthalpy_over_the_free_reactants_at_298_K_kJ_mol": {"ωB97M-V": -24.3, "PW6B95-D3(BJ)": -29.3, "PBE0-D3(BJ)": -39.9, "r²SCAN-D4": -50.7, "range": "26.4 kJ/mol, 73% of their mean size", "signs": "agree"}, "of_which_zero_point_kJ_mol": 2.4, "entropy_at_298_K_J_mol_K": -169.6, "parting": ["C–H 1.36 Å, order 0.51"], "forming": ["N–H 1.40 Å, order 0.35"], "other_bonds_between_the_two": ["Al–N 1.91 Å, order 0.75"], "charge_on_the_first_reactants_atoms_e": 0.05, "spin_on_them": 0.91, "structure_Å": "Al 0.00 0.00 0.00; C 0.19 1.54 -1.46; H -0.35 1.48 -2.41; H 0.41 2.58 -1.17; H 1.19 0.64 -1.29; C -0.10 0.78 1.79; H 0.02 0.00 2.57; H 0.69 1.53 1.96; H -1.06 1.27 1.97; C -3.27 -0.09 -0.86; H -2.89 0.87 -0.48; H -3.15 -0.10 -1.96; H -4.34 -0.15 -0.62; C -2.50 -1.26 -0.25; H -2.63 -1.22 0.85; C -3.03 -2.61 -0.74; H -2.45 -3.43 -0.29; H -4.09 -2.74 -0.48; H -2.92 -2.67 -1.83; O -1.12 -1.17 -0.56; N 1.73 -0.49 -0.66; H 1.82 -1.29 -1.26; H 2.58 -0.36 -0.13"}], "lowest_complexes_found": [{"what": "the products' complex", "enthalpy_over_the_free_reactants_at_298_K_kJ_mol": {"ωB97M-V": -128.1, "PW6B95-D3(BJ)": -126.4, "PBE0-D3(BJ)": -130.5, "r²SCAN-D4": -132.2, "range": "5.8 kJ/mol, 4% of their mean size", "signs": "agree"}, "entropy_at_298_K_J_mol_K": -154.0, "parting": ["C–H 3.12 Å, order 0.00"], "forming": ["N–H 1.01 Å, order 0.96"], "other_bonds_between_the_two": ["Al–N 2.06 Å, order 0.52"], "charge_on_the_first_reactants_atoms_e": -0.15, "spin_on_them": 0.99}, {"what": "the reactants' complex", "enthalpy_over_the_free_reactants_at_298_K_kJ_mol": {"ωB97M-V": -119.4, "PW6B95-D3(BJ)": -124.0, "PBE0-D3(BJ)": -121.7, "r²SCAN-D4": -132.2, "range": "12.8 kJ/mol, 10% of their mean size", "signs": "agree"}, "entropy_at_298_K_J_mol_K": -140.2, "parting": ["C–H 1.09 Å, order 0.95"], "forming": ["N–H 3.24 Å, order 0.00"], "other_bonds_between_the_two": ["Al–N 1.79 Å, order 1.16"], "charge_on_the_first_reactants_atoms_e": 0.21, "spin_on_them": 0.95}]}], "rates": {"°C": [100, 200, 300, 400], "log10_rate_constant_cm3_per_molecule_and_s": {"ωB97M-V": [-11.8, -12.3, -12.5, -12.7], "PW6B95-D3(BJ)": [-11.1, -11.7, -12.1, -12.3], "PBE0-D3(BJ)": [-9.8, -10.6, -11.1, -11.5], "r²SCAN-D4": [-9.3, -9.6, -10.2, -10.6], "range": [2.5, 2.7, 2.3, 2.1]}, "ωB97M-V_log10_chance_per_collision": [-2.6, -3.1, -3.4, -3.6], "ωB97M-V_limited_at_300_°C_by": "a saddle", "ωB97M-V_tunnelling_factor_at_the_highest_saddle": [1.0, 1.0, 1.0, 1.0]}, "doubts": ["Some of these results are doubtful; see the notes after them."], "notes_on_the_results": {"doubts": ["Its highest saddle lies below the free reactants in electronic energy, where transition-state theory overstates the rate. No barrier was sought on the way into the complex before it."]}, "run_times": ["search over shapes, conformers and spins, with the learned potential OrbMol-v2, 4 runs (3 to 20 atoms): 9 to 78 s each on 4 vCPUs (AMD EPYC).", "ωB97X-D3(BJ) relaxations and vibrations, and single points in four functionals, in PySCF, 2 runs (19 to 20 atoms): 726 to 1,103 s each on 8 vCPUs (AMD EPYC).", "ωB97X-D3(BJ) relaxations and vibrations, and single points in four functionals, in PySCF, 2 runs (3 to 4 atoms): 12 to 16 s each on 4 vCPUs (AMD EPYC).", "search for a reaction's path, with the learned potential OrbMol-v2, 2 runs (23 atoms): 657 to 788 s each on 16 vCPUs (AMD EPYC).", "ωB97X-D3(BJ) saddle search and vibrations, and single points in four functionals, in PySCF (23 atoms): 1,538 s on 8 vCPUs (AMD EPYC).", "ωB97X-D3(BJ) relaxation of a complex, its vibrations, and single points in four functionals, in PySCF, 2 runs (23 atoms): 2,108 to 2,139 s each on 8 vCPUs (AMD EPYC).", "CCSD(T) in a triple-zeta basis, and MP2 in that and a quadruple-zeta one, in PySCF (20 atoms): 2,099 s on 16 vCPUs (Intel Xeon).", "CCSD(T) in a triple-zeta basis, and MP2 in that and a quadruple-zeta one, in PySCF, 2 runs (3 to 4 atoms): 8 to 11 s each on 4 vCPUs (AMD EPYC).", "CCSD(T) in a triple-zeta basis, and MP2 in that and a quadruple-zeta one, in PySCF (19 atoms): 11,854 s on 32 vCPUs (Intel Xeon)."]}